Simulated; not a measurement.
{"title": "Diffusion of Au through ordered Ta₄N₃, as an interstitial", "series": ["Au in conducting nitrides, between the sites", "Guests in ordered Ta₄N₃, between the sites"], "method": "Plane-wave PAW DFT in our DFT code, in a neutral periodic cell of the ideal crystal, of fixed size, at 0 K, with no zero-point energy or spin–orbit coupling. The learned potentials PET-MAD-S 1.6 and PET-OMat-S 1.0 proposed starting structures, and give none of the values. r²SCAN relaxed them with quicker settings: a 2×2×2 k-mesh, a smearing of 0.2 eV, coarser grids, larger cores for a host's late metals, and plane waves that fade out around 390 eV. r²SCAN's energies are single points at those structures, on a 6×6×6 mesh (interpolated from a coarser one) with that cutoff at 510 eV and a search for lower electronic and magnetic states, and are extrapolated from a smearing of 0.1 eV to none. PBEsol, RPBE and optB86b-vdW gave single points on the coarse mesh, with spin only where r²SCAN has moments and with those structures stretched to each one's own lattice, and take r²SCAN's correction for the mesh. Tantalum has 13 valence electrons.", "search": "As the barrier was high, each potential first led a narrow search of its own. Since a low form had been set aside, a wider search let a displaced atom go about 6.1 Å from the guest, in place of 4.7. That one is kept, and with the quicker settings its highest saddle lay 0.59 eV lower in r²SCAN. In it the potential found 40 forms and tried 144 paths between them. Over all the searches, r²SCAN made 117 relaxations, screened the saddles that could matter by single points, and made 63 climbing-image elastic bands, from bent starts. No saddle's vibrations were calculated. The search lets the guest push out a host atom that stays near, but adds no other defect to the ideal crystal. This is diffusion through the perfect lattice, while in a real film grain boundaries are often much faster.", "definitions": "The migration barrier is the highest saddle of the lowest path found on which the guest can travel without end, over the defect's lowest form. The highest saddle over the guest's own element is the solution energy plus the barrier. The guest comes from face-centred cubic Au. A relaxation volume is by how much the defect would swell the crystal at a fixed shape (which the bulk modulus also assumes), and directions are on the conventional cell's three axes.", "known_errors": "Interstitials' barriers in compounds haven't been checked against measurements. In tests, a final mesh 1.6 times as dense moved 9 barriers by 0.01 eV on average (0.4% of their size, and 0.03 eV at most), and 21 vacancies' formation energies by 0.03 eV on average (1.4% of their size, and 0.13 eV at most). Cells of twice the size moved 14 barriers by 0.09 eV on average (3.0% of their size, and 0.39 eV at most), and 12 vacancies' formation energies by 0.07 eV on average (2.3% of their size, and 0.29 eV at most). VASP in our DFT code's place moved 7 barriers by 0.01 eV on average (0.3% of their size, and 0.02 eV at most), and 4 vacancies' formation energies by 0.01 eV on average (0.3% of their size, and 0.02 eV at most). The search can miss a lower path or form. Of 53 routes that a test searched again, twice as hard and with other potentials, 4 ended with a saddle or a resting form over 0.1 eV lower, and 2 with one that much higher, by up to 23% of the barrier. ", "host": {"name": "ordered Ta₄N₃", "structure": "Nb₄N₃ type, which is rock salt with ordered vacancies on a quarter of the nitrogen sites", "space_group": "I4/mmm (139)", "r²SCAN lattice constants, Å": [4.381, 4.381, 8.578], "r²SCAN bulk modulus, GPa": 324, "supercell": "112 sites, at least 12.26 Å from their images", "formation energy, eV per atom": {"r²SCAN": -1.06, "PBEsol": -1.1, "RPBE": -0.75, "optB86b-vdW": -1.09}, "r²SCAN mean Bader charges, e": {"Ta": 1.41, "N": -1.89}}, "values": {"migration barrier, eV": {"r²SCAN": 4.09, "PBEsol": 4.53, "RPBE": 4.0, "optB86b-vdW": 4.33}, "solution energy, eV": {"r²SCAN": 6.21, "PBEsol": 5.86, "RPBE": 5.89, "optB86b-vdW": 5.79}, "highest saddle over the guest's own element, eV": {"r²SCAN": 10.3, "PBEsol": 10.39, "RPBE": 9.89, "optB86b-vdW": 10.12}, "directions": "That barrier is for travel within the (0 0 1) plane or any equivalent.", "migration barrier in all three dimensions (an upper bound), eV": {"r²SCAN": 4.45, "PBEsol": 4.98, "RPBE": 4.36, "optB86b-vdW": 4.74}, "agreement": "r²SCAN, PBEsol, RPBE and optB86b-vdW put the migration barrier from 4.00 to 4.53 eV, a spread of 13% of r²SCAN's value."}, "rates": {"about": "Each is log₁₀ of a rate in s⁻¹, as ν exp(−E/kT) with that functional's energy. ν is 3 THz, the frequency in a sine-shaped well of the limiting hop's r²SCAN height, length and mass. That leaves out the entropy and the number of equivalent hops, which can add two or more decades, and an error of 0.1 eV is 0.75 decades at 400 °C.", "one interstitial's passages over the highest saddle": {"100 °C": {"r²SCAN": -42.8, "PBEsol": -48.7, "RPBE": -41.6, "optB86b-vdW": -46.0}, "400 °C": {"r²SCAN": -18.2, "PBEsol": -21.4, "RPBE": -17.5, "optB86b-vdW": -20.0}, "800 °C": {"r²SCAN": -6.7, "PBEsol": -8.8, "RPBE": -6.3, "optB86b-vdW": -7.9}}}, "the lowest form, in r²SCAN": {"form": "The guest lies off the sites, 1.99 Å from the nearest.", "guest's nearest atoms' distances, Å": {"Ta": [2.44, 2.44, 2.5, 2.5, 2.5, 2.5], "N": [3.07, 3.07, 3.07, 3.07, 3.07, 3.07, 3.07, 3.07, 3.1, 3.11, 3.11, 3.11]}, "guest's Bader charge, e": -1.26, "guest's Bader volume, Å³": 18.0, "guest's moment, μB": 0.0, "relaxation volume, Å³": 18.9, "atoms around the guest (x y z from it, Å)": "Ta 0.01 -0.01 2.44; Ta 0.01 -0.01 -2.44; Ta -2.50 0.00 0.00; Ta 0.00 2.50 0.00; Ta 0.00 -2.50 0.00; Ta 2.50 0.00 0.00; N -2.20 0.00 -2.14; N -2.20 0.00 2.14; N 0.00 2.20 2.14; N 0.00 2.20 -2.14; N 0.00 -2.20 -2.14; N 2.21 0.00 2.14; N 0.00 -2.21 2.14; N 2.21 0.00 -2.14; N -2.19 2.19 0.00; N -2.19 -2.20 0.00; N 2.20 2.19 0.00; N 2.20 -2.20 0.00"}, "the highest saddle, in r²SCAN": {"on a hop in which": "the guest moves 3.02 Å", "guest's nearest atoms' distances, Å": {"Ta": [2.31, 2.33, 2.59, 2.71, 2.76, 2.83], "N": [2.64, 2.75, 2.9, 2.97]}, "guest's Bader charge, e": -1.24, "guest's Bader volume, Å³": 18.5, "guest's moment, μB": 0.0, "relaxation volume, Å³": 25.3, "atoms around the guest (x y z from it, Å)": "Ta -1.72 -0.54 1.45; Ta 1.71 -0.15 -1.57; Ta 1.17 2.09 0.98; N -1.15 2.15 0.99; Ta -1.10 2.17 -1.20; N 1.15 2.11 -1.34; Ta 1.06 -2.31 1.06; Ta -1.10 -2.33 -1.16; N 1.13 -2.36 -1.26; N -1.21 -2.52 0.99; Ta 1.04 -0.21 2.94; Ta 3.20 -0.14 0.90; Ta -1.10 -0.15 -3.18"}, "path": {"about": "Energies here are r²SCAN's with the quicker settings, over form A, which is the lowest with the final ones. These hops can be repeated without end, and each round advances the guest by 4.38 Å along [0 1 0] on average.", "forms": {"A": {"energy, eV": 0.0, "form": "The guest lies off the sites, 1.99 Å from the nearest."}, "B": {"energy, eV": 2.71, "form": "The guest lies off the sites, 1.8 Å from the nearest. Empty or shared sites: Ta (1.8 Å from the guest), N (2.8 Å from the guest). An atom of Ta (2.5 Å from the guest) lies off the sites, 1.98 Å from an atom of N. An atom of N (3.2 Å from the guest) lies off the sites, 1.89 Å from an atom of Ta."}, "C": {"energy, eV": 0.89, "form": "The guest lies off the sites, 1.97 Å from the nearest. Empty or shared site: N (3.1 Å from the guest). An atom of N (5.4 Å from the guest) lies off the sites, 2.12 Å from an atom of Ta."}, "D": {"energy, eV": 2.42, "form": "The guest is on a site of N, 0.12 Å from its centre. An atom of N (3.1 Å from the guest) lies off the sites, 2.12 Å from an atom of Ta."}}, "hops": [{"from": "A", "to": "B", "in which": "an atom of N moves 1.67 Å", "top, eV": 3.08}, {"from": "B", "to": "C", "in which": "an atom of N moves 2.01 Å", "top, eV": 2.99}, {"from": "C", "to": "D", "in which": "the guest moves 3.02 Å", "top, eV": 4.2}, {"from": "D", "to": "C", "in which": "the guest moves 3.02 Å", "top, eV": 4.2}, {"from": "C", "to": "B", "in which": "an atom of N moves 2.01 Å", "top, eV": 2.99}, {"from": "B", "to": "A", "in which": "an atom of N moves 1.67 Å", "top, eV": 3.08}]}, "notes_on_the_results": {"doubts": ["In r²SCAN this ideal crystal would gain by forming vacancies at any chemical potentials, so a real one probably differs from it, and nothing is given for an equilibrium."]}, "run_times": ["r²SCAN relaxation of the perfect supercell, in our DFT code (112 atoms): 73 s on 16 vCPUs (AMD EPYC).", "r²SCAN single points at the full cutoff, on the fine mesh with a search for lower electronic states, and on the coarse mesh, in our DFT code (112 atoms): 1,028 s on 16 vCPUs (AMD EPYC).", "single points in PBEsol, RPBE, optB86b-vdW, in our DFT code (112 atoms): 108 s on 8 vCPUs (AMD EPYC).", "relaxations of a reference crystal or molecule in each functional, in our DFT code, 8 runs (1 to 7 atoms): 5 to 128 s each on 8 vCPUs (AMD EPYC, Intel Xeon).", "a search for forms and paths with the learned potential PET-MAD-S 1.6, which only proposes structures, 2 runs (113 atoms): 2,940 to 4,437 s each on 8 vCPUs (AMD EPYC, Intel Xeon).", "a stretch of the search for the lowest path, which is many r²SCAN relaxations and elastic bands, in our DFT code, 7 runs (113 atoms): 322 to 3,679 s each on 16 vCPUs (AMD EPYC, Intel Xeon).", "a search for forms and paths with the learned potential PET-OMat-S 1.0, which only proposes structures (113 atoms): 5,369 s on 8 vCPUs (AMD EPYC).", "a stretch of the search for the lowest path, which is many r²SCAN relaxations and elastic bands, in our DFT code, 2 runs (113 atoms): 252 to 1,315 s each on one H100.", "r²SCAN single points at the full cutoff, on the fine mesh with a search for lower electronic states, and on the coarse mesh, in our DFT code, 3 runs (113 atoms): 43 to 48 s each on one H100.", "single points in PBEsol, RPBE, optB86b-vdW, in our DFT code (113 atoms): 29 s on one H100."]}